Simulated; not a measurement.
{"formula": "Y3TaO7", "space_group": "P-1", "property": "orbital make-up of the electronic states", "method": {"name": "r²SCAN, with Löwdin's projections of the states", "program": "our DFT code", "known_error": "In our tests on 61 crystals, our DFT code and VASP agreed within 0.05 eV on a centre and 1 point on a share nine times in ten, but another choice of orbitals often changes a share by 10 to 60% of itself, and typically moves a centre by 0.1 eV, or by 0.3 for an early metal's d and 0.7 for a metal's p."}, "notes": ["Our DFT code projects the states on free atoms' orbitals, made orthogonal by Löwdin's method, and our own script averages over energy, so counts and shares are approximate.", "A shell's centre is the mean energy of the middle 80% of its filled states, over all its element's atoms, and its marks are the means around their 10% and 90% points. Its count includes its share of the bonds, so a formally empty shell has one too.", "What a shell has below the lowest energy that is counted, as in the 2s bands of N, O and F, is left out, so its count can be short.", "Energies are from the valence-band top, and states are counted down to −12 eV. A shell may have gaps between its marks, so its centre is a mean and needn't be a level. Weight in a distant band can pull a mark far out, and the centre too.", "The shares of the highest filled and the lowest empty state are means over any states that are degenerate with them. Those within 0.3 eV can differ, since a flatter band nearby can outweigh that state.", "The rest of the states lies in shells that aren't named, such as most elements' outer s, or in no orbital, as between the atoms. Most metals' empty p shells aren't projected on, so their neighbours' counts and shares take in part of that weight.", "The d shell of Y is wide enough to take in part of the neighbours' states, so its weight in the filled states can be too high.", "These states are calculated without spin–orbit coupling, which would split Ta 5d.", "The remaining notes are on the crystal's structure and ground state.", "In a wide-gap oxide of Ti, V, Nb, Ta, Mo or W, the gap in r²SCAN is typically 0 to 15% below the measured edge of absorption, by our tests."], "values": {"filled_shells": {"Y 4d": {"electrons_per_atom": 1.1, "centre_eV": -2.32, "lower_mark_eV": -3.9, "upper_mark_eV": -0.9}, "Ta 5d": {"electrons_per_atom": 2.3, "centre_eV": -3.74, "lower_mark_eV": -4.9, "upper_mark_eV": -2.0}, "O 2p": {"electrons_per_atom": 4.9, "centre_eV": -1.91, "lower_mark_eV": -3.9, "upper_mark_eV": -0.5}}, "shares_within_0.3_eV_of_the_valence_band_top_percent": {"O 2p": 94, "Y 4d": 3, "the rest": 3}, "shares_within_0.3_eV_of_the_conduction_band_bottom_percent": {"Ta 5d": 77, "O 2p": 14, "Y 4d": 6, "the rest": 3}, "shares_of_the_highest_filled_state_percent": {"O 2p": 95, "Y 4d": 2, "the rest": 3}, "shares_of_the_lowest_empty_state_percent": {"Ta 5d": 79, "O 2p": 13, "Y 4d": 5, "the rest": 2}}, "structure": {"cell": {"a": 6.335, "b": 6.447, "c": 7.539, "alpha": 73.19, "beta": 89.79, "gamma": 82.39}, "sites": [["Y", "2i", 0.2633, 0.4634, 0.3838], ["Y", "2i", 0.2643, 0.4576, 0.8904], ["Y", "2i", 0.4555, 0.9927, 0.75], ["Ta", "1a", 0, 0, 0], ["Ta", "1b", 0, 0, 0.5], ["O", "2i", 0.0751, 0.6689, 0.1045], ["O", "2i", 0.079, 0.6768, 0.5542], ["O", "2i", 0.0863, 0.9599, 0.7607], ["O", "2i", 0.2906, 0.068, 0.0174], ["O", "2i", 0.2911, 0.0704, 0.4492], ["O", "2i", 0.443, 0.3474, 0.6647], ["O", "2i", 0.4602, 0.3612, 0.1595]], "relaxed_in": "r²SCAN", "starting_structure": "a guess, made by putting other elements into another crystal's structure, and relaxing or resizing it with learned potentials"}, "ground_state": {"method": "r²SCAN", "program": "our DFT code", "energy_above_hull_meV_per_atom": 0, "magnetic_order": "none"}, "run_times": {"this_property": ["Our DFT code, r²SCAN single point with density of states (22 atoms, 4×4×4 k-mesh, 648-point k-mesh for the density of states): 53 s on 16 vCPUs (AMD EPYC)."]}}